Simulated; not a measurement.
{"material": "amorphous Ge₃₄Sb₁₁Se₅₅", "family": "chalcogenide glasses", "design": {"Ge": 34, "As": 0, "Sb": 11, "Si": 0, "Ga": 0, "chalcogens": {"Se": 100}}, "nominal_atomic_percent": {"Ge": 34, "Sb": 11, "Se": 55.0}, "method": "One small cell of this glass, which a learned potential quenched from the melt. r²SCAN-D3 in the DFT code relaxed the atoms without spin, in a cell whose volume the potential had set, and HSE06 was run on the result. A gap lies between a cell's highest filled and lowest empty levels at Γ. The gap without tail states leaves about four orbitals per hundred atoms out of each band. The formation energy is from the elements' crystals, with no correction. The quench is many orders of magnitude faster than any real melt's, and the glass has no hydrogen or pores, so a deposited film may be denser or lighter. This composition may crystallise or unmix when it is really melted. In tests r²SCAN-D3 lowered the potential's resting cells by 20 to 75 meV/atom, so the potential's structures are approximate.", "check_against_measurements": "None of these values has been checked against measurements.", "atoms_in_the_cell": {"Ge": 27, "Sb": 8, "Se": 43}, "shows_crystalline_order": false, "formation_energy_ev_per_atom": -0.142, "r2scan_gap_ev": 0.896, "r2scan_gap_without_tail_states_ev": 1.573, "hse06_gap_ev": 1.187, "hse06_gap_without_tail_states_ev": 1.969, "relaxation": {"converged": true, "steps": 47, "energy_change_ev": -4.445, "largest_force_left_ev_per_angstrom": 0.05}, "structure_from_the_learned_potential": {"cubic_cell_side_angstrom": 13.085, "positions_angstrom": {"Ge": [[10.939, 3.87, 0.447], [12.871, 0.589, 1.633], [3.013, 1.294, 7.887], [0.486, 11.552, 11.618], [12.815, 0.655, 8.863], [2.183, 4.806, 3.166], [4.527, 6.099, 5.533], [8.11, 6.529, 11.039], [9.788, 9.7, 5.942], [8.203, 8.902, 11.85], [8.68, 2.99, 6.459], [10.43, 7.382, 1.137], [5.99, 12.376, 9.996], [10.525, 0.509, 12.114], [0.897, 6.188, 0.055], [9.539, 5.341, 9.189], [10.184, 11.924, 10.245], [5.509, 3.368, 11.973], [6.833, 1.518, 5.096], [5.206, 4.926, 9.094], [2.594, 11.923, 10.198], [10.508, 13.051, 7.926], [10.094, 7.259, 6.598], [10.8, 0.631, 5.456], [11.871, 5.99, 3.555], [5.282, 3.865, 2.265], [8.434, 11.747, 6.96]], "Sb": [[5.126, 10.326, 5.045], [12.548, 4.508, 9.779], [6.199, 12.855, 1.943], [1.653, 6.357, 9.328], [12.926, 10.457, 4.588], [3.198, 10.792, 0.448], [5.627, 8.066, 2.248], [4.698, 7.221, 11.815]], "Se": [[4.886, 13.055, 4.175], [10.534, 6.062, 12.267], [6.054, 9.459, 12.904], [12.794, 7.57, 1.853], [3.551, 9.626, 2.945], [10.511, 13.044, 1.318], [0.702, 2.723, 8.145], [12.948, 0.831, 11.421], [0.275, 3.966, 12.351], [0.55, 11.227, 0.977], [4.398, 10.474, 9.713], [12.266, 6.563, 5.811], [9.622, 2.668, 11.816], [9.611, 9.519, 0.595], [4.494, 4.169, 6.973], [6.039, 7.201, 9.474], [7.195, 9.565, 3.673], [4.022, 0.181, 0.595], [9.563, 6.14, 2.972], [8.612, 12.814, 4.662], [6.25, 12.765, 7.537], [11.88, 10.425, 6.973], [10.585, 7.536, 8.921], [11.89, 10.274, 10.536], [6.593, 5.606, 12.815], [10.587, 2.944, 5.02], [3.468, 2.902, 3.633], [10.567, 9.945, 3.679], [6.256, 5.572, 3.962], [9.41, 2.051, 8.567], [3.561, 1.068, 10.298], [8.193, 10.546, 10.02], [6.769, 3.339, 9.847], [2.994, 5.912, 1.173], [13.039, 3.943, 3.143], [3.411, 4.71, 10.688], [12.864, 0.013, 4.319], [1.117, 7.807, 11.413], [2.284, 6.462, 4.844], [7.218, 2.184, 2.59], [4.988, 8.078, 6.688], [8.348, 5.427, 6.933], [1.487, 12.219, 8.018]]}}, "structure_relaxed_by_dft": {"cubic_cell_side_angstrom": 13.085, "positions_angstrom": {"Ge": [[11.174, 3.783, 0.107], [0.098, 0.457, 1.911], [3.075, 0.895, 7.667], [0.565, 11.737, 11.741], [12.931, 0.784, 8.526], [2.338, 5.0, 3.08], [4.537, 6.321, 5.645], [7.577, 5.475, 10.869], [9.604, 9.75, 6.191], [8.207, 8.592, 11.736], [8.79, 2.848, 6.419], [10.412, 7.509, 1.308], [5.768, 11.745, 9.873], [10.662, 0.529, 12.312], [0.328, 6.109, 12.731], [9.673, 5.069, 9.35], [10.301, 12.033, 10.395], [4.962, 4.219, 0.133], [6.685, 1.729, 5.474], [5.009, 4.91, 9.104], [2.936, 11.781, 11.079], [10.437, 0.061, 8.104], [10.006, 7.26, 6.777], [10.97, 0.303, 5.402], [12.013, 6.189, 3.609], [5.412, 3.906, 2.579], [8.329, 11.798, 7.162]], "Sb": [[4.549, 10.37, 4.68], [12.555, 4.628, 8.781], [6.707, 0.015, 2.188], [1.741, 6.522, 8.921], [12.82, 10.154, 4.778], [3.957, 11.602, 0.556], [5.623, 8.042, 2.015], [4.185, 8.013, 11.186]], "Se": [[4.472, 12.883, 3.447], [10.714, 6.208, 12.412], [5.902, 9.547, 12.517], [12.642, 7.995, 2.104], [3.356, 9.019, 2.75], [10.789, 12.93, 1.472], [1.045, 2.711, 7.632], [13.006, 0.939, 11.609], [13.022, 4.014, 11.289], [1.077, 11.357, 0.989], [3.63, 10.03, 9.535], [12.215, 6.649, 5.928], [9.373, 2.523, 12.113], [9.182, 9.413, 0.772], [4.585, 4.272, 6.886], [6.096, 7.069, 9.499], [6.822, 9.869, 3.486], [5.401, 0.628, 13.078], [9.709, 6.038, 3.06], [8.308, 12.976, 4.997], [5.925, 11.855, 7.419], [11.777, 10.245, 7.175], [10.682, 7.35, 9.082], [11.964, 10.371, 10.839], [7.063, 5.615, 0.111], [10.928, 2.751, 5.41], [3.468, 3.008, 3.643], [10.376, 10.042, 3.932], [6.162, 5.861, 3.932], [8.919, 1.851, 8.624], [3.777, 0.731, 10.079], [8.468, 10.536, 10.122], [6.433, 3.411, 10.165], [3.23, 5.953, 1.031], [0.091, 4.228, 2.923], [3.044, 4.806, 10.369], [0.395, 12.707, 4.284], [0.931, 7.81, 10.993], [2.274, 6.48, 4.917], [7.316, 2.504, 3.092], [5.124, 8.271, 6.639], [8.481, 5.29, 7.128], [1.391, 12.183, 7.862]]}}, "run_times": ["a learned potential's quench at 0.5 K/ps in LAMMPS, 4 melts to a run, 4 runs (400 atoms): 4,387 to 7,030 s each on 4 vCPUs (AMD EPYC, Intel Xeon).", "a learned potential's quench of 6 small cells in LAMMPS (78 atoms): 319 s on 4 vCPUs (AMD EPYC).", "r²SCAN-D3 relaxation, 6 runs (78 to 81 atoms): 242 to 557 s each on 16 vCPUs (AMD EPYC, Intel Xeon).", "r²SCAN-D3 single point, 6 runs (78 to 81 atoms): 9 to 28 s each on 16 vCPUs (AMD EPYC, Intel Xeon).", "HSE06 single point, 6 runs (78 to 81 atoms): 30 to 52 s each on 16 vCPUs (AMD EPYC, Intel Xeon)."]}